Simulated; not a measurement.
{"material": "Fm-3m ZrO₂(111) on P6₃/m LaBr₃(10-10)", "family": "junctions of semiconductors and insulators", "design": {"substrate": "LaBr3", "film": "ZrO2 Fm-3m", "fit": 1}, "method": "One abrupt interface between two stoichiometric slabs in vacuum, at 0 K, with the film strained to the substrate. Each crystal was relaxed beforehand in r²SCAN+rVV10 in VASP. The learned potential PET-MAD ranked its faces and endings, and with D3 chose the arrangement, and but for a ferromagnet set the film's thinning and inner displacements and each slab's far face, which DFT holds as they are. r²SCAN+rVV10 in our DFT code (PAW, 480 eV, dipole correction) relaxed up to 6 Å on each side of the interface, and the same atoms of each slab alone, for up to three pairs of endings. The values are those of the pair with the highest work of separation less what its two cuts cost in the potential. Band edges are those of the unstrained bulk crystals in HSE06, plus any spin–orbit shift from r²SCAN in VASP, lined up by the atoms' potentials in each slab's middle, and followed to the interface along any field there.", "check_against_measurements": {"summary": "The valence offsets were compared with published measurements on 103 pairs, whatever face was measured, and the conduction offsets on 40, many of them derived from measured gaps. They were 0.91 and 0.93 eV off (root mean square). Half of the valence offsets were within 0.38 eV, but 19 missed by over 1 eV, and the worst by 3.9 eV. Sorted afterwards, those with a face that is said to be made neutral by a partly filled plane, or with a warning of a field, did no better than predicting no change, and those with a gap of over 6 eV were about 1.2 eV off. The work and the dipole are unchecked. About a fifth of the library was added after this comparison: most of its magnets, ordered alloys and semimetals, every crystal of over 24 atoms, and those with Pr, Nd or a noble gas.", "properties": {"valence offset": {"bar": "missed, with a mean error in a change of 0.92 eV, against a bar of 0.35 and 1.76 for predicting no change", "least_change_taken_as_resolved": "0.95 eV"}, "conduction offset": {"bar": "missed, with a mean error in a change of 0.70 eV, against a bar of 0.35 and 1.42 for predicting no change", "least_change_taken_as_resolved": "0.95 eV"}}}, "known_limit": "Our DFT code often warns that a k-mesh, which is shifted off Γ, lacks the crystal's symmetry. For 107 bulk crystals with that warning, the HSE06 gaps were within 0.1 eV of VASP's. Its effect on the slabs is untested.", "warnings": ["Nothing tests whether the two crystals would react, or whether this interface could be grown. Other faces, endings or oxygen contents can give very different values."], "substrate": {"formula": "LaBr3", "space_group": "P6_3/m", "lattice_lengths_A": [7.973, 7.973, 4.515], "face": "(10-10)", "cells_in_the_ending": 1, "outer_planes_before_relaxing": "Br, LaBr at 1.6 Å, Br at 2.1 Å", "hse06_gap_eV": 4.4, "spin_orbit_coupling_included": true, "bare_ionisation_energy_eV": 7.63, "bare_electron_affinity_eV": 3.23}, "film": {"formula": "ZrO2", "space_group": "Fm-3m", "lattice_lengths_A": [5.081, 5.081, 5.081], "face": "(111)", "cells_in_the_ending": 1, "outer_planes_before_relaxing": "O, Zr at 0.7 Å, O at 1.5 Å, O at 2.9 Å", "hse06_gap_eV": 5.0, "spin_orbit_coupling_included": true, "bare_ionisation_energy_eV": 8.12, "bare_electron_affinity_eV": 3.13}, "fit": "7 cells of ZrO₂(111) on 2 of LaBr₃(10-10), with [12-3] along [0001], in 72.0 Å² and 195 atoms; the film is strained by −3.1% and −5.0% in the plane and +5.0% along its normal", "values": {"valence_offset_eV": 0.01, "conduction_offset_eV": 0.6, "work_of_separation_J_per_m2": 0.19, "shortest_distance_across_A": 2.96, "interface_dipole_eV": 0.5, "alignment": "between types I and II, as the two valence edges are nearly level"}, "standard_errors": {}, "definitions": {"valence_offset_eV": "The film's valence edge less the substrate's.", "conduction_offset_eV": "The film's conduction edge less the substrate's.", "work_of_separation_J_per_m2": "The energy to part the interface into two relaxed slabs, with the film still strained.", "shortest_distance_across_A": "The shortest distance between an atom of the substrate and one of the film.", "interface_dipole_eV": "How far joining raises the film's levels against the substrate's, from where a common vacuum level puts them."}, "search": ["the learned potential PET-MAD, with D3's dispersion, relaxed 32 placings, and has a work of separation of 0.25 J/m² for this one", "LaBr₃ ends, before relaxing and in one cell of its face, in Br, LaBr at 1.6 Å, Br at 2.1 Å", "ZrO₂ ends, before relaxing and in one cell of its face, in O, Zr at 0.7 Å, O at 1.5 Å, O at 2.9 Å"], "other_endings": [], "bonding": "shortest distance across 2.96 Å (Zr–Br, the film's atom first); contacts within 1.17 times their covalent radii and 0.7 Å of both atoms' shortest: Zr–Br 1.4 per nm² at 2.96 Å", "structure": {"cell_A": [[-9.03, 0.0, 0.0], [-4.515, -7.973, 0.0], [0.0, 0.0, 56.0]], "symbols": "Br Br La Br Br La Br Br Br Br La Br Br La Br Br Br Br La Br Br La Br Br Br Br La Br Br La Br Br Br Br La Br Br La Br Br Br Br La Br Br La Br Br O Zr O O Zr O O Zr O O Zr O O Zr O O Zr O O Zr O O Zr O O Zr O O Zr O O Zr O O Zr O O Zr O O Zr O O Zr O O Zr O O Zr O O Zr O O Zr O O Zr O O Zr O O Zr O O Zr O O Zr O O Zr O O Zr O O Zr O O Zr O O Zr O O Zr O O Zr O O Zr O O Zr O O Zr O O Zr O O Zr O O Zr O O Zr O O Zr O O Zr O O Zr O O Zr O O Zr O O Zr O O Zr O O Zr O O Zr O O Zr O O Zr O", "substrate_atoms": 48, "positions_from_the_learned_potential_A": [[-7.9, -3.04, 6.97], [-7.9, -6.15, 8.43], [-5.64, -3.97, 8.75], [-5.64, -0.89, 9.04], [-7.9, -3.16, 10.7], [-7.9, -0.03, 10.98], [-5.65, -5.91, 11.22], [-5.64, -1.26, 12.69], [-7.9, -6.71, 13.88], [-7.9, -2.11, 15.35], [-5.64, -7.97, 15.59], [-5.64, -4.83, 15.94], [-7.9, -7.13, 17.53], [-7.9, -3.99, 17.89], [-5.64, -1.88, 18.13], [-5.64, -5.25, 19.6], [-7.9, -2.73, 20.79], [-7.9, -6.04, 22.26], [-5.64, -3.94, 22.49], [-5.64, -0.79, 22.69], [-7.91, -3.08, 24.4], [-12.38, -7.94, 24.66], [-5.64, -5.83, 25.09], [-5.66, -1.09, 26.3], [-3.39, -3.04, 6.97], [-12.42, -6.15, 8.43], [-10.16, -3.97, 8.75], [-1.12, -0.89, 9.04], [-3.39, -3.16, 10.7], [-3.39, -0.03, 10.98], [-10.16, -5.91, 11.22], [-1.13, -1.26, 12.69], [-12.42, -6.71, 13.88], [-3.39, -2.11, 15.35], [-10.16, -7.97, 15.59], [-10.16, -4.83, 15.94], [-12.42, -7.13, 17.53], [-3.39, -3.99, 17.89], [-1.13, -1.88, 18.13], [-10.16, -5.25, 19.6], [-3.39, -2.73, 20.79], [-12.42, -6.04, 22.25], [-10.16, -3.94, 22.47], [-1.13, -0.8, 22.77], [-3.38, -3.08, 24.41], [-7.94, -7.95, 24.67], [-10.16, -5.81, 25.07], [-1.12, -1.06, 26.39], [-2.98, -0.35, 49.03], [-4.28, -1.86, 48.16], [-2.33, -2.25, 47.36], [-4.29, -1.85, 45.93], [-2.35, -2.24, 45.13], [-2.99, -0.34, 44.33], [-2.37, -2.22, 42.85], [-3.01, -0.33, 42.05], [-4.29, -1.85, 41.26], [-3.02, -0.32, 39.77], [-4.3, -1.85, 38.97], [-2.36, -2.23, 38.17], [-4.31, -1.84, 36.69], [-2.37, -2.23, 35.89], [-3.0, -0.33, 35.09], [-2.44, -2.27, 33.64], [-3.0, -0.33, 32.82], [-4.27, -1.79, 31.97], [-2.83, -0.34, 30.49], [-4.31, -1.84, 29.8], [-2.5, -2.29, 28.79], [-6.85, -4.91, 49.03], [-8.15, -6.42, 48.16], [-6.2, -6.81, 47.36], [-8.16, -6.41, 45.93], [-6.22, -6.79, 45.13], [-6.86, -4.9, 44.33], [-6.24, -6.78, 42.85], [-6.88, -4.88, 42.05], [-8.16, -6.41, 41.26], [-6.89, -4.88, 39.77], [-8.17, -6.4, 38.97], [-6.23, -6.79, 38.17], [-8.18, -6.4, 36.69], [-6.24, -6.78, 35.89], [-6.88, -4.89, 35.09], [-6.29, -6.71, 33.63], [-6.9, -4.88, 32.8], [-8.19, -6.46, 31.98], [-6.91, -4.87, 30.6], [-8.18, -6.43, 29.82], [-6.32, -6.67, 28.74], [-4.27, -7.19, 49.03], [-1.05, -0.72, 48.16], [-8.13, -1.11, 47.36], [-1.07, -0.72, 45.93], [-8.16, -1.1, 45.13], [-4.28, -7.17, 44.33], [-8.18, -1.08, 42.85], [-4.3, -7.16, 42.05], [-1.07, -0.71, 41.26], [-4.31, -7.16, 39.77], [-1.08, -0.71, 38.97], [-8.16, -1.09, 38.17], [-1.08, -0.7, 36.69], [-8.17, -1.09, 35.89], [-4.29, -7.17, 35.09], [-8.11, -1.09, 33.64], [-4.35, -7.17, 32.84], [-1.08, -0.71, 32.3], [-4.47, -7.29, 30.47], [-1.11, -0.69, 29.25], [-8.09, -1.07, 28.77], [-3.62, -3.77, 49.03], [-4.92, -5.28, 48.16], [-12.0, -5.67, 47.36], [-4.94, -5.27, 45.93], [-12.03, -5.65, 45.13], [-3.64, -3.76, 44.33], [-12.05, -5.64, 42.85], [-3.66, -3.74, 42.05], [-4.94, -5.27, 41.26], [-3.66, -3.74, 39.77], [-4.95, -5.26, 38.97], [-12.04, -5.65, 38.17], [-4.95, -5.26, 36.69], [-12.04, -5.64, 35.89], [-3.65, -3.75, 35.09], [-12.04, -5.6, 33.6], [-3.66, -3.75, 32.8], [-4.93, -5.33, 31.98], [-3.69, -3.74, 30.6], [-4.97, -5.27, 29.77], [-12.1, -5.66, 28.91], [-10.07, -6.05, 49.03], [-11.38, -7.56, 48.16], [-9.42, -7.95, 47.36], [-11.39, -7.55, 45.93], [-9.45, -7.93, 45.13], [-10.09, -6.03, 44.33], [-9.47, -7.92, 42.85], [-10.11, -6.02, 42.05], [-11.39, -7.55, 41.26], [-10.11, -6.02, 39.77], [-11.4, -7.54, 38.97], [-9.46, -7.93, 38.17], [-11.4, -7.54, 36.69], [-9.46, -7.92, 35.89], [-10.1, -6.03, 35.09], [-9.52, -7.91, 33.6], [-10.12, -6.01, 32.82], [-11.46, -7.5, 31.98], [-10.15, -5.98, 30.57], [-11.46, -7.52, 29.81], [-9.45, -7.89, 29.0], [-9.43, -2.63, 49.03], [-10.73, -4.14, 48.16], [-8.78, -4.53, 47.36], [-10.74, -4.13, 45.93], [-8.8, -4.51, 45.13], [-9.44, -2.62, 44.33], [-8.82, -4.5, 42.85], [-9.46, -2.61, 42.05], [-10.75, -4.13, 41.26], [-9.47, -2.6, 39.77], [-10.75, -4.12, 38.97], [-8.81, -4.51, 38.17], [-10.76, -4.12, 36.69], [-8.82, -4.5, 35.89], [-9.46, -2.61, 35.09], [-8.82, -4.53, 33.61], [-9.48, -2.56, 32.85], [-10.7, -4.07, 31.99], [-9.57, -2.4, 30.46], [-10.75, -4.07, 29.8], [-8.85, -4.45, 28.93], [-6.2, -1.49, 49.03], [-7.51, -3.0, 48.16], [-5.55, -3.39, 47.36], [-7.52, -2.99, 45.93], [-5.58, -3.38, 45.13], [-6.22, -1.48, 44.33], [-5.6, -3.36, 42.85], [-6.24, -1.47, 42.05], [-7.52, -2.99, 41.26], [-6.24, -1.46, 39.77], [-7.53, -2.99, 38.97], [-5.58, -3.37, 38.17], [-7.53, -2.98, 36.69], [-5.59, -3.36, 35.89], [-6.23, -1.47, 35.09], [-5.61, -3.35, 33.53], [-6.25, -1.45, 32.79], [-7.62, -2.98, 31.98], [-6.29, -1.44, 30.6], [-7.56, -2.96, 29.79], [-5.63, -3.35, 28.94]], "relaxed_positions_A": [[-7.9, -3.04, 6.97], [-7.9, -6.15, 8.43], [-5.64, -3.97, 8.75], [-5.64, -0.89, 9.04], [-7.9, -3.16, 10.7], [-7.9, -0.03, 10.98], [-5.65, -5.91, 11.22], [-5.64, -1.26, 12.69], [-7.9, -6.71, 13.88], [-7.9, -2.11, 15.35], [-5.64, -7.97, 15.59], [-5.64, -4.83, 15.94], [-7.9, -7.13, 17.53], [-7.9, -3.99, 17.89], [-5.64, -1.88, 18.13], [-5.64, -5.25, 19.6], [-7.9, -2.73, 20.79], [-7.9, -6.05, 22.24], [-5.64, -3.95, 22.52], [-5.64, -0.8, 22.67], [-7.91, -3.09, 24.41], [-12.38, -7.96, 24.67], [-5.64, -5.82, 25.08], [-5.65, -1.1, 26.28], [-3.39, -3.04, 6.97], [-12.42, -6.15, 8.43], [-10.16, -3.97, 8.75], [-1.12, -0.89, 9.04], [-3.39, -3.16, 10.7], [-3.39, -0.03, 10.98], [-10.16, -5.91, 11.22], [-1.13, -1.26, 12.69], [-12.42, -6.71, 13.88], [-3.39, -2.11, 15.35], [-10.16, -7.97, 15.59], [-10.16, -4.83, 15.94], [-12.42, -7.13, 17.53], [-3.39, -3.99, 17.89], [-1.13, -1.88, 18.13], [-10.16, -5.25, 19.6], [-3.39, -2.73, 20.79], [-12.42, -6.05, 22.24], [-10.16, -3.95, 22.5], [-1.13, -0.81, 22.74], [-3.38, -3.09, 24.42], [-7.94, -7.96, 24.66], [-10.15, -5.81, 25.09], [-1.13, -1.05, 26.36], [-2.97, -0.35, 49.06], [-4.28, -1.87, 48.19], [-2.33, -2.25, 47.39], [-4.29, -1.86, 45.96], [-2.35, -2.24, 45.16], [-2.99, -0.34, 44.36], [-2.37, -2.23, 42.88], [-3.01, -0.33, 42.08], [-4.29, -1.85, 41.28], [-3.01, -0.33, 39.8], [-4.3, -1.85, 39.0], [-2.36, -2.23, 38.2], [-4.3, -1.85, 36.72], [-2.36, -2.23, 35.92], [-3.0, -0.33, 35.12], [-2.43, -2.27, 33.66], [-3.0, -0.33, 32.84], [-4.28, -1.79, 31.98], [-2.85, -0.33, 30.51], [-4.31, -1.83, 29.81], [-2.5, -2.28, 28.79], [-6.84, -4.91, 49.06], [-8.15, -6.42, 48.19], [-6.2, -6.81, 47.39], [-8.16, -6.41, 45.96], [-6.22, -6.8, 45.16], [-6.86, -4.9, 44.36], [-6.24, -6.78, 42.88], [-6.88, -4.89, 42.08], [-8.16, -6.41, 41.28], [-6.88, -4.88, 39.8], [-8.17, -6.41, 39.0], [-6.23, -6.79, 38.2], [-8.18, -6.4, 36.72], [-6.23, -6.78, 35.92], [-6.87, -4.89, 35.12], [-6.28, -6.71, 33.65], [-6.9, -4.88, 32.81], [-8.19, -6.45, 31.99], [-6.91, -4.87, 30.6], [-8.18, -6.42, 29.82], [-6.31, -6.68, 28.75], [-4.26, -7.19, 49.06], [-1.05, -0.73, 48.19], [-8.13, -1.11, 47.39], [-1.06, -0.72, 45.96], [-8.16, -1.1, 45.16], [-4.28, -7.18, 44.36], [-8.18, -1.09, 42.88], [-4.3, -7.16, 42.08], [-1.07, -0.71, 41.28], [-4.3, -7.16, 39.8], [-1.07, -0.71, 39.0], [-8.16, -1.09, 38.2], [-1.08, -0.71, 36.72], [-8.17, -1.09, 35.92], [-4.29, -7.17, 35.12], [-8.11, -1.09, 33.66], [-4.34, -7.17, 32.85], [-1.08, -0.71, 32.29], [-4.46, -7.28, 30.49], [-1.11, -0.69, 29.3], [-8.1, -1.06, 28.77], [-3.62, -3.77, 49.06], [-4.92, -5.28, 48.19], [-12.0, -5.67, 47.39], [-4.93, -5.27, 45.96], [-12.03, -5.66, 45.16], [-3.64, -3.76, 44.36], [-12.05, -5.64, 42.88], [-3.65, -3.75, 42.08], [-4.94, -5.27, 41.28], [-3.66, -3.74, 39.8], [-4.94, -5.27, 39.0], [-12.03, -5.65, 38.2], [-4.95, -5.26, 36.72], [-12.04, -5.65, 35.92], [-3.65, -3.75, 35.12], [-12.04, -5.61, 33.63], [-3.66, -3.75, 32.81], [-4.93, -5.32, 31.99], [-3.69, -3.74, 30.6], [-4.98, -5.26, 29.78], [-12.1, -5.65, 28.92], [-10.07, -6.05, 49.06], [-11.37, -7.56, 48.19], [-9.42, -7.95, 47.39], [-11.38, -7.55, 45.96], [-9.45, -7.93, 45.16], [-10.09, -6.04, 44.36], [-9.47, -7.92, 42.88], [-10.1, -6.03, 42.08], [-11.39, -7.55, 41.28], [-10.11, -6.02, 39.8], [-11.39, -7.54, 39.0], [-9.45, -7.93, 38.2], [-11.4, -7.54, 36.72], [-9.46, -7.92, 35.92], [-10.1, -6.03, 35.12], [-9.51, -7.91, 33.62], [-10.12, -6.01, 32.83], [-11.46, -7.5, 31.99], [-10.15, -5.98, 30.57], [-11.46, -7.52, 29.82], [-9.46, -7.9, 29.0], [-9.42, -2.63, 49.06], [-10.73, -4.14, 48.19], [-8.78, -4.53, 47.39], [-10.74, -4.14, 45.96], [-8.8, -4.52, 45.16], [-9.44, -2.62, 44.36], [-8.82, -4.5, 42.88], [-9.46, -2.61, 42.08], [-10.74, -4.13, 41.28], [-9.47, -2.61, 39.8], [-10.75, -4.13, 39.0], [-8.81, -4.51, 38.2], [-10.76, -4.12, 36.72], [-8.81, -4.51, 35.92], [-9.45, -2.61, 35.12], [-8.82, -4.52, 33.63], [-9.48, -2.56, 32.87], [-10.71, -4.08, 31.99], [-9.56, -2.41, 30.47], [-10.75, -4.07, 29.8], [-8.85, -4.45, 28.94], [-6.2, -1.49, 49.06], [-7.5, -3.0, 48.19], [-5.55, -3.39, 47.39], [-7.51, -3.0, 45.96], [-5.58, -3.38, 45.16], [-6.22, -1.48, 44.36], [-5.6, -3.36, 42.88], [-6.23, -1.47, 42.08], [-7.52, -2.99, 41.28], [-6.24, -1.47, 39.8], [-7.52, -2.99, 39.0], [-5.58, -3.37, 38.2], [-7.53, -2.98, 36.72], [-5.59, -3.37, 35.92], [-6.23, -1.47, 35.12], [-5.61, -3.35, 33.56], [-6.25, -1.45, 32.81], [-7.61, -2.98, 31.99], [-6.29, -1.44, 30.6], [-7.56, -2.96, 29.79], [-5.63, -3.35, 28.95]], "largest_force_eV_per_A": 0.078}, "notes_on_the_results": {"warnings": ["In the slab of ZrO₂, the elements' potentials have shifted from the bulk's by amounts that differ by 0.36 eV, and their mean places its edges."]}, "run_times": ["structure search with the learned potential PET-MAD and D3 (195 atoms): 397 s on 16 vCPUs (AMD EPYC).", "r²SCAN+rVV10 potentials and edges of a bulk crystal in our DFT code, 2 runs (3 to 8 atoms): 3 to 8 s each on 16 vCPUs (AMD EPYC).", "HSE06 band edges of a bulk crystal in our DFT code, 2 runs (3 to 8 atoms): 7 to 10 s each on 16 vCPUs (AMD EPYC, Intel Xeon).", "r²SCAN+rVV10 relaxation of a slab in our DFT code, 3 runs (48 to 195 atoms): 18 to 320 s each on 16 vCPUs (AMD EPYC).", "r²SCAN+rVV10 single point of a slab in our DFT code (195 atoms): 425 s on 60 vCPUs (AMD EPYC).", "r²SCAN+rVV10 single point of a slab in our DFT code, 2 runs (48 to 147 atoms): 24 to 150 s each on 16 vCPUs (AMD EPYC)."]}